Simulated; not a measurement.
{"material": "amorphous Si₈₉Al₁₁ oxynitride with 26% N", "family": "silicate, aluminate and oxynitride glasses", "design": {"Al": 11, "Mg": 0, "Sr": 0, "La": 0, "Y": 0, "Sc": 0, "Ta": 0, "Ti": 0, "nitrogen": 26}, "nominal_atomic_percent": {"Si": 32.71, "Al": 4.04, "O": 46.81, "N": 16.45}, "method": "One small cell of this glass, which a learned potential quenched from the melt. r²SCAN in the DFT code relaxed the atoms without spin, in a cell whose volume the potential had set, and HSE06 was run on the result. A gap lies between a cell's highest filled and lowest empty levels at Γ, so tail and defect states count. The formation energy is from the elements' crystals and O₂ and N₂ molecules, with no correction. The quench is many orders of magnitude faster than any real melt's, and the glass has no hydrogen or pores, so a deposited film may be denser or lighter. This composition may crystallise, unmix or lose nitrogen when it is really melted.", "check_against_measurements": "None of these values has been checked against measurements.", "atoms_in_the_cell": {"Al": 3, "N": 13, "O": 37, "Si": 26}, "shows_crystalline_order": false, "formation_energy_ev_per_atom": -2.329, "r2scan_gap_ev": 3.693, "hse06_gap_ev": 4.656, "relaxation": {"converged": true, "steps": 4, "energy_change_ev": -0.102, "largest_force_left_ev_per_angstrom": 0.064}, "structure_from_the_learned_potential": {"cubic_cell_side_angstrom": 10.134, "positions_angstrom": {"Al": [[0.46, 5.676, 8.131], [6.487, 2.216, 5.901], [8.319, 5.333, 1.915]], "N": [[2.932, 1.169, 6.945], [6.485, 2.66, 0.163], [5.176, 9.701, 8.169], [4.192, 1.679, 1.271], [8.254, 2.875, 8.619], [0.664, 9.346, 6.252], [7.024, 9.267, 3.819], [9.018, 8.788, 2.563], [5.65, 0.496, 5.825], [8.8, 3.557, 1.403], [4.391, 6.304, 7.026], [5.556, 2.397, 7.516], [5.318, 8.211, 5.486]], "O": [[8.527, 1.439, 3.204], [3.322, 6.945, 4.4], [3.98, 4.115, 0.083], [0.81, 6.821, 4.945], [8.368, 7.221, 4.919], [0.214, 8.691, 0.289], [5.745, 2.919, 4.527], [1.438, 5.265, 9.502], [2.995, 8.762, 7.093], [2.239, 2.443, 2.957], [3.493, 7.626, 9.263], [6.11, 4.734, 8.697], [1.83, 2.83, 0.349], [9.762, 4.552, 7.186], [4.831, 9.136, 0.736], [5.522, 5.544, 4.548], [5.977, 7.334, 9.066], [1.921, 5.043, 3.322], [4.547, 9.996, 3.199], [9.571, 6.371, 1.356], [9.556, 7.099, 7.24], [1.689, 6.711, 7.32], [10.113, 3.387, 3.892], [9.273, 1.079, 0.251], [1.288, 0.167, 8.776], [7.709, 4.224, 3.494], [5.397, 4.144, 2.224], [0.475, 2.181, 7.07], [1.587, 0.503, 1.249], [2.161, 3.402, 5.408], [6.734, 0.464, 1.636], [7.278, 6.603, 2.602], [7.08, 6.197, 6.934], [1.429, 7.573, 2.505], [7.557, 8.77, 6.984], [2.586, 3.615, 7.996], [8.157, 2.622, 6.021]], "Si": [[0.508, 0.143, 0.057], [7.88, 7.817, 3.482], [1.876, 6.612, 3.738], [8.824, 3.019, 3.018], [6.011, 9.174, 6.762], [5.096, 0.279, 1.69], [8.107, 7.323, 6.49], [5.049, 3.175, 0.945], [6.519, 3.16, 8.666], [6.031, 4.25, 3.717], [1.831, 9.963, 7.253], [0.697, 7.731, 6.274], [3.171, 7.285, 7.719], [4.881, 8.522, 9.4], [2.474, 1.839, 1.477], [4.612, 1.017, 7.291], [0.024, 7.842, 1.665], [8.314, 2.483, 0.159], [5.491, 9.551, 4.424], [4.635, 6.668, 5.311], [9.199, 3.035, 7.192], [1.585, 3.568, 3.902], [7.928, 0.017, 2.685], [2.469, 4.018, 9.578], [5.846, 6.112, 7.972], [2.034, 2.631, 6.835]]}}, "structure_relaxed_by_dft": {"cubic_cell_side_angstrom": 10.134, "positions_angstrom": {"Al": [[0.502, 5.673, 8.093], [6.52, 2.168, 5.896], [8.319, 5.353, 1.943]], "N": [[2.939, 1.182, 6.948], [6.494, 2.681, 0.161], [5.169, 9.692, 8.164], [4.184, 1.686, 1.277], [8.267, 2.893, 8.623], [0.645, 9.368, 6.243], [7.015, 9.278, 3.817], [8.994, 8.78, 2.545], [5.666, 0.47, 5.82], [8.796, 3.575, 1.406], [4.381, 6.322, 7.035], [5.589, 2.374, 7.503], [5.323, 8.188, 5.47]], "O": [[8.514, 1.445, 3.2], [3.316, 6.922, 4.406], [3.995, 4.107, 0.084], [0.788, 6.84, 4.925], [8.342, 7.217, 4.915], [0.237, 8.694, 0.298], [5.769, 2.868, 4.521], [1.462, 5.276, 9.494], [3.004, 8.793, 7.076], [2.233, 2.464, 2.954], [3.481, 7.637, 9.26], [6.104, 4.721, 8.702], [1.828, 2.846, 0.342], [9.787, 4.536, 7.181], [4.819, 9.136, 0.733], [5.507, 5.499, 4.569], [5.974, 7.33, 9.071], [1.894, 5.053, 3.323], [4.539, 9.99, 3.202], [9.581, 6.38, 1.373], [9.544, 7.085, 7.214], [1.692, 6.748, 7.296], [10.107, 3.388, 3.903], [9.284, 1.091, 0.251], [1.294, 0.17, 8.773], [7.721, 4.235, 3.526], [5.407, 4.111, 2.25], [0.495, 2.178, 7.091], [1.59, 0.518, 1.251], [2.157, 3.416, 5.411], [6.712, 0.469, 1.648], [7.267, 6.614, 2.603], [7.064, 6.168, 6.935], [1.432, 7.582, 2.511], [7.536, 8.736, 7.013], [2.605, 3.629, 7.992], [8.182, 2.617, 6.029]], "Si": [[0.523, 0.145, 0.055], [7.858, 7.833, 3.483], [1.867, 6.619, 3.738], [8.816, 3.019, 3.02], [6.001, 9.153, 6.762], [5.083, 0.277, 1.698], [8.085, 7.304, 6.489], [5.057, 3.166, 0.954], [6.532, 3.145, 8.661], [6.042, 4.214, 3.737], [1.823, 9.973, 7.235], [0.67, 7.757, 6.247], [3.17, 7.333, 7.706], [4.874, 8.516, 9.402], [2.461, 1.859, 1.476], [4.62, 1.008, 7.266], [0.028, 7.858, 1.673], [8.317, 2.498, 0.16], [5.486, 9.54, 4.425], [4.633, 6.645, 5.311], [9.219, 3.023, 7.199], [1.574, 3.578, 3.908], [7.924, 0.02, 2.679], [2.483, 4.021, 9.573], [5.829, 6.099, 7.986], [2.043, 2.645, 6.839]]}}, "run_times": ["a learned potential's quench at 7 K/ps in LAMMPS, 4 melts to a run, 4 runs (400 to 403 atoms): 4,050 to 5,487 s each on 4 vCPUs (AMD EPYC).", "a learned potential's quench of 6 small cells in LAMMPS (79 atoms): 349 s on 4 vCPUs (AMD EPYC).", "r²SCAN relaxation, 6 runs (79 atoms): 10 to 52 s each on 16 vCPUs (AMD EPYC, Intel Xeon).", "r²SCAN single point, 6 runs (79 atoms): 5 to 11 s each on 16 vCPUs (AMD EPYC, Intel Xeon).", "HSE06 single point, 6 runs (79 atoms): 12 to 21 s each on 16 vCPUs (AMD EPYC, Intel Xeon)."]}